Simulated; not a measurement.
{"what": "One Ar atom of 25 eV hits bare TiN(100), along the normal, as an ion from a plasma would", "aimed_at": "point 2 of an evenly scattered sequence", "series": "Other records change one of the energy, the projectile, the angle, the aim and the surface.", "method": "Born–Oppenheimer dynamics on r²SCAN forces from plane-wave PAW DFT in VASP, at a cutoff of 400 eV, with the PAW files Ti_sv_GW, N_GW_new and Ar_GW, the Γ point, Gaussian smearing of 0.2 eV and no dipole correction. Our script moved the atoms by velocity Verlet, with a varying time step. The slab was relaxed in r²SCAN, to forces of 0.03 eV/Å, and starts at rest, with no thermal or zero-point motion. The Ar arrives as a neutral atom with 25 eV far from the surface, and stands for an ion that has been neutralised on its way in. The atoms at the slab's back are on weak springs, with friction and a mass of at least 16 daltons, so that they take up the shock as a deep solid would. Atoms over 5.3 Å to the side of the first contact have a weaker friction, which takes up what would have spread sideways, unless the projectile has touched them or they're off their sites. Spin-polarised states are tried as atoms come loose, but only for H and for those with two or more unpaired electrons when free, and not always for fast ones, which can be taken out from 1 Å beyond a bond's length. If a trial's state is lower, and the atom or group that gains the moment is loose, that gets the difference back as motion, having been pulled back by too high a state. Otherwise the difference is lost. Whatever comes clear of the slab is taken out of the cell, and its energy is corrected for the rest of its way by calculating it and the slab apart. The run ends 60 fs after the last atom had 1 eV or was on its way out, or at a limit of time or steps. It goes on for up to 510 fs after the hardest collision while a halogen, or a projectile heavier than He, is driven in and most of the energy is potential, since it may then rebound. If a bond has changed, an atom other than H is over 2 Å from its place, or the slab has gained or lost an atom, it's then relaxed with its back held, which is a sudden quench.", "surface": "The slab was cut from the bulk crystal, with 4 atomic layers. The lowest 2 are held at the bulk's places. For this impact it was repeated sideways, to 2.5 times the area and thickened by 2.1 Å of its crystal. The cell is Ti₁₀₀N₁₀₀, over 178 Å², and 8.5 Å thick. Here only 40 atoms count as its back, and the rest are free.", "known_errors": "This is one trajectory, and no yield or mean. The first collision changes smoothly with the aim and the energy, but what leaves and what damage stays can change wholly with a shift of a few tenths of an Å, as a real surface's vibrations would bring. The surface is undamaged, where one under a plasma is soon disordered. The electrons stay in their ground state, so an ion's neutralisation energy and any heating of the electrons are left out. Along the part of its path that lies no more than 1 Å outside the slab, Lindhard and Scharff's formula puts the projectile's loss to them at 0.2 eV (under 1% of its energy), which is only a rough guide for so slow an atom. The usual cells' sizes and frictions were tested with the learned potential NEP89 and a ZBL repulsion, on 780 impacts of Ar at 25 to 75 eV on 13 surfaces, against cells of about 800 to 1,500 atoms, which for the amorphous ones were wider but no deeper. The projectile's fate was the same in 97%, and the energy that it kept differed by a mean 0.4% of the impact's. Where either cell lost an atom off its top, both lost as many in about 70%. The counts of broken bonds differed by 28% of their mean. This sort of impact hasn't been checked against measurements.", "depths": "Depths count down from the host's top, which is the highest atom of its own elements in the slab at rest, outside any loose molecule, and are negative above that. Bonds are judged by distance.", "first_atoms_near_the_line_of_flight_in_r²SCAN": [{"atom": "N", "depth_Å": 0.0, "off_the_line_by_Å": 0.63, "bonded_to": "5 Ti", "its_shortest_bond_Å": 2.12, "Bader_charge_e": -1.77}, {"atom": "Ti", "depth_Å": 0.18, "off_the_line_by_Å": 1.49, "bonded_to": "5 N", "its_shortest_bond_Å": 1.99, "Bader_charge_e": 1.83}, {"atom": "Ti", "depth_Å": 2.18, "off_the_line_by_Å": 0.63, "bonded_to": "6 N", "its_shortest_bond_Å": 2.11, "Bader_charge_e": 1.76}, {"atom": "N", "depth_Å": 2.16, "off_the_line_by_Å": 1.49, "bonded_to": "6 Ti", "its_shortest_bond_Å": 1.99, "Bader_charge_e": -1.83}], "outcome_in_r²SCAN": "The Ar is reflected, and keeps 4.00 eV (16.0% of its energy). Nothing else leaves within 424 fs. No bond is left broken or new.", "the_trajectory_in_r²SCAN": {"fs": 424, "steps": 176, "the_projectile's_greatest_depth_Å": -0.54, "its_closest_approaches_Å": {"N": 1.72, "Ti": 1.8}, "what_came_clear": [{"what": "Ar", "through": "the top", "clear_after_fs": 170, "kinetic_energy_far_away_eV": 4.0, "degrees_from_the_normal": 5, "turned_by_degrees": 175, "cost_of_the_rest_of_its_way_when_taken_out_eV": 0.02}], "greatest_kinetic_energy_of_one_of_the_slab's_atoms_eV": {"Ti": {"in_the_trajectory": 4.12, "from_a_head-on_collision_of_two_free_atoms": 24.8}, "N": {"in_the_trajectory": 4.99, "from_a_head-on_collision_of_two_free_atoms": 19.22}}, "where_the_energy_is_at_the_end_eV": {"the_motion_of_all_that_left": 4.0, "the_motion_of_all_that_stayed": 5.09, "potential_energy": 5.28, "taken_up_by_friction": 10.22, "lost_by_the_total's_error": 0.41}, "some_steps": {"columns": ["fs", "the projectile's depth, Å", "its kinetic energy, eV", "its nearest atom, Å", "the slab's kinetic energy, eV", "the potential energy, eV"], "rows": [[1.2, -3.82, 25.03, "N 3.87", 0.0, -0.03], [7.1, -3.17, 24.98, "N 3.23", 0.0, -0.01], [13.0, -2.52, 24.53, "N 2.60", 0.0, 0.42], [19.1, -1.87, 21.72, "N 2.03", 0.2, 3.03], [26.0, -1.24, 12.65, "N 1.72", 3.05, 9.26], [32.6, -0.83, 4.39, "Ti 1.81", 5.83, 14.74], [41.2, -0.59, 0.64, "Ti 1.99", 10.21, 14.05], [77.6, -0.99, 1.39, "Ti 2.74", 6.81, 16.58], [99.6, -1.62, 2.14, "Ti 2.89", 7.52, 14.65], [118.6, -2.28, 2.94, "N 2.75", 11.12, 9.65], [149.9, -3.56, 3.93, "N 2.98", 10.1, 8.63], [164.5, -4.2, 4.01, "N 3.50", 7.61, 10.52], [205.8, null, null, null, 9.42, 7.43], [415.4, null, null, null, 4.88, 5.69]]}}, "the_hardest_collision": {"about": "The step with the greatest force on the projectile, before anything had left. Its potential energy counts from the slab at rest and the projectile far away, and is a single point in each method on r²SCAN's structures. ", "fs": 32.6, "depth_Å": -0.83, "nearest_atom": "Ti", "distance_Å": 1.81, "r²SCAN_force_eV_per_Å": 21.2, "the_projectile's_kinetic_energy_eV": 4.39, "potential_energy_eV": {"r²SCAN": 14.74, "r²SCAN+rVV10": 14.52, "PBEsol": 13.81, "RPBE": 15.47}, "the_methods'_spread": "1.66 eV, which is 7% of the impact's energy"}, "starting_structure": {"about": "36 atoms at and beneath the first contact, relaxed in r²SCAN. All places are in Cartesian Å, with x and y from the aim, and z from the host's top. The line of flight crosses x = y = 0 at z = 1.98.", "cell": [[12.673, 4.224, 0.0], [-4.224, 12.673, 0.0], [0.0, 0.0, 22.5]], "atoms": ["N 0.04 -0.63 0.00", "N -2.07 1.49 0.00", "N 2.15 1.49 0.00", "N -2.07 -2.74 0.00", "N 2.15 -2.74 0.00", "N 0.04 3.60 0.00", "N -4.18 -0.63 0.00", "N 4.27 -0.63 0.00", "N 0.04 -4.85 0.00", "Ti 0.04 1.49 -0.18", "Ti -2.07 -0.63 -0.18", "Ti 2.15 -0.63 -0.18", "Ti 0.04 -2.74 -0.18", "Ti -2.07 3.60 -0.18", "Ti 2.15 3.60 -0.18", "Ti -4.18 1.49 -0.18", "Ti 4.27 1.49 -0.18", "N 0.04 1.49 -2.16", "N -2.07 -0.63 -2.16", "N 2.15 -0.63 -2.16", "N 0.04 -2.74 -2.16", "N -2.07 3.60 -2.16", "N 2.15 3.60 -2.16", "N -4.18 1.49 -2.16", "Ti 0.04 -0.63 -2.18", "Ti -2.07 1.49 -2.18", "Ti 2.15 1.49 -2.18", "Ti -2.07 -2.74 -2.18", "Ti 2.15 -2.74 -2.18", "Ti 0.04 3.60 -2.18", "Ti -4.18 -0.63 -2.18", "Ti 4.27 -0.63 -2.18", "Ti 0.04 1.49 -4.26", "Ti -2.07 -0.63 -4.26", "Ti 2.15 -0.63 -4.26", "N 0.04 -0.63 -4.28"]}, "run_times": ["r²SCAN relaxation in VASP, 2 runs (200 atoms): 3,911 to 8,617 s each on 32 vCPUs (AMD EPYC).", "single points of a free atom or molecule in VASP, in several spin states (r²SCAN) (1 atoms): 32 s on 16 vCPUs (AMD EPYC).", "a leg of a r²SCAN trajectory in VASP, 6 runs (201 atoms): 9,232 to 12,546 s each on 32 vCPUs (AMD EPYC, Intel Xeon).", "single points in VASP (r²SCAN, r²SCAN+rVV10, PBEsol, RPBE), 2 runs (200 to 201 atoms): 1,865 to 2,329 s each on 32 vCPUs (AMD EPYC).", "single points of a free atom or molecule in VASP, in several spin states (r²SCAN, r²SCAN+rVV10, PBEsol, RPBE) (1 atoms): 54 s on 16 vCPUs (AMD EPYC).", "r²SCAN single point in VASP, with Bader's charges by critic2 (200 atoms): 1,158 s on 32 vCPUs (AMD EPYC)."]}